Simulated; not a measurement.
{"property": "how strain changes a point defect's energies", "host": "monoclinic ZrO2", "formula": "ZrO2", "defect": "Ti on a site of Zr paired with Y on a site of Zr", "symbol": "Ti_Zr–Y_Zr", "method": "Plane-wave PAW DFT, in a supercell of 144 sites with one k-point away from Γ, Gaussian smearing of 0.01 eV and no symmetry, at 0 K and without vibrations, dispersion or spin–orbit coupling. Each charge starts from its own lowest site, structure and spin, which a search of many sites, rebonded shapes and random moves had found in r²SCAN and HSE06, without strain and with an older build. HSE06 relaxed the atoms to 0.005 eV/Å without strain, and to 0.01 at each strain of the series. DD-r²SCAN and r²SCAN each moved the atoms again, without strain. Each method has its own lattice and elastic constants, and its cutoff's middle is 510 eV in HSE06, 570 eV in DD-r²SCAN and 570 eV in r²SCAN. DD-r²SCAN is a dielectric-dependent global hybrid on r²SCAN, whose 20.6% of exact exchange is the inverse of r²SCAN's optical permittivity. Each relaxed cell was searched for lower electronic states, with an open shell's net spin held. A strained one starts from the unstrained structure and magnetic order, so another form may come lower under strain. Dipoles come from the stress less the perfect supercell's, averaged over the defect's own symmetry. Charged formation energies have Kumagai and Oba's correction, with r²SCAN's static permittivity and its slope in the strain. Their dipoles take the band edge's own slope, in place of the program's estimated offset.", "known_error": "Against measurements, and as a share of their mean size, HSE06 missed the volumes of 12 dopants in Si, Ge, GaAs and diamond by 20% on average, the pressure shifts of 16 levels in Si, Ge, GaAs and InP by 19%, and the traceless dipoles of 6 defects in Si and diamond by 26%, with every clear sign right. Most of those levels' shifts are largely the band's own. No other host was checked, and so no oxide or nitride.", "definitions": "Strain and stress are positive in tension. The conventional cell's a lies along x and its b in the plane of x and y, and tensors are listed as xx, yy, zz, yz, xz and xy. The elastic dipole is minus the formation energy's slope in the strain, with the atoms' chemical potentials fixed. The relaxation volume is that energy's slope in the pressure, where 1 Å³ is 6.24 meV/GPa. It's the crystal's change of volume at a fixed number of sites. An atom's listed neighbours are only its nearest, and may leave out bonds that are over about a tenth longer. A charged defect's values depend on where its electrons go, and have the Fermi level tied to the valence band's top unless they name the conduction band. Where a strain splits either edge, dipoles and slopes take its mean, while the series takes the highest valence state and the lowest conduction one. Under biaxial strain the crystal is a film on the named plane with a free face, and under uniaxial stress a bar along the named direction with free sides, both by linear elasticity. The values hold only for the printed form and its copies under the host's symmetry. Any form on an unlike site or along an unlike bond wasn't strained, though it can lie close in energy and have slopes of the other sign.", "notes": ["At the charge -2: In the search this pair lay above its separated parts at every Fermi level, so it isn't bound, and would last only while they can't move.", "By the search it can also take the charge 0 and +1, at which it wasn't strained.", "All the methods share a supercell and k-point that needn't have the host's symmetry. Where an unpaired electron has nearly equal orbitals to choose from, that can pick one or turn the dipole."], "host_crystal": {"space_group": "P2_1/c", "a_b_c_Å": {"HSE06": [5.15, 5.197, 5.323], "DD-r²SCAN": [5.135, 5.199, 5.305], "r²SCAN": [5.153, 5.225, 5.33]}, "β_in_HSE06_degrees": 99.6, "volume_per_atom_Å3": {"HSE06": 11.71, "DD-r²SCAN": 11.65, "r²SCAN": 11.8}, "bulk_modulus_GPa": {"HSE06": 203, "DD-r²SCAN": 185, "r²SCAN": 176}, "elastic_constants_in_HSE06_GPa": {"C11": 344, "C12": 177, "C13": 107, "C15": 45, "C22": 393, "C23": 170, "C25": -6, "C33": 293, "C35": 1, "C44": 87, "C46": -10, "C55": 92, "C66": 130}, "band_gap_eV": {"HSE06": 5.3, "DD-r²SCAN": 6.02, "r²SCAN": 4.15}, "gap_under_pressure_meV_per_GPa": {"HSE06": -3.6, "DD-r²SCAN": 1.9, "r²SCAN": 0.8}, "dipole_to_add_per_unit_charge_for_the_conduction_band_in_HSE06_eV": [0.1, 3.7, -3.5, 0.0, -2.1, 0.0]}, "states": [{"charge": -1, "net_spin_μB": 0, "structure_in_HSE06": {"point_group_within_0.1_Å": "1", "in_words": "One Ti has 5 O at 1.80 to 2.11 Å and 1 O at 2.28 Å, and lies on a site of Zr, which in the perfect crystal has 7 neighbours at a mean 2.15 Å. One Y has 7 O at 2.17 to 2.36 Å, and lies on a site of Zr, which in the perfect crystal has 7 neighbours at a mean 2.15 Å.", "nearest_atoms_Å": ["Ti 1.39 1.28 -0.24", "Y -1.38 -1.28 0.24", "O 0.49 -0.04 0.58", "O -0.14 2.37 -0.49", "O 0.73 0.61 -2.01", "O 2.13 2.61 1.16", "O 2.99 0.20 -1.08", "O -0.17 -2.90 -0.53", "O -2.13 0.23 -1.22", "O -0.58 -2.02 2.20", "O 2.60 2.83 -1.40", "O -3.03 -2.48 1.29", "O -2.58 0.28 1.50", "O -2.57 -2.42 -1.44"]}, "Bader_charges_and_volumes_in_HSE06": "Ti +2.42 e and 7.2 Å³; Y +2.26 e and 11.6 Å³; the perfect host's O -1.36 e and 12.7 Å³; the perfect host's Zr +2.73 e and 9.8 Å³", "elastic_dipole_eV": {"HSE06": [5.0, -0.5, 2.0, -1.6, 1.4, -4.4], "DD-r²SCAN": [5.4, -1.0, 3.2, -1.5, 1.1, -4.4], "r²SCAN": [4.8, -0.8, 2.4, -1.3, 0.8, -3.6]}, "relaxation_volume_Å3": {"HSE06": 2.1, "DD-r²SCAN": 3.3, "r²SCAN": 2.9}, "relaxation_volume_with_the_Fermi_level_at_the_conduction_band_Å3": {"HSE06": 2.7, "DD-r²SCAN": 3.0, "r²SCAN": 2.8}, "slopes_of_the_formation_energy": {"meV_per_%_of_biaxial_strain": {"(0 0 1)": {"HSE06": -20, "DD-r²SCAN": -7, "r²SCAN": -12}}, "meV_per_%_of_strain_under_uniaxial_stress": {"[1 0 0]": {"HSE06": -42, "DD-r²SCAN": -52, "r²SCAN": -46}}}}, {"charge": -2, "net_spin_μB": 1, "structure_in_HSE06": {"point_group_within_0.04_Å": "1", "in_words": "One Ti has 6 O at 1.94 to 2.26 Å and 1 O at 2.45 Å, and lies on a site of Zr, which in the perfect crystal has 7 neighbours at a mean 2.15 Å. One Y has 7 O at 2.17 to 2.37 Å, and lies on a site of Zr, which in the perfect crystal has 7 neighbours at a mean 2.15 Å. The largest moments, in μB, are 0.87 on Ti.", "nearest_atoms_Å": ["Ti 1.42 1.27 -0.23", "Y -1.42 -1.27 0.24", "O 0.43 -0.17 0.59", "O -0.24 2.42 -0.51", "O 0.68 0.58 -2.06", "O 3.02 0.16 -1.17", "O -0.23 -2.93 -0.53", "O 2.10 2.74 1.25", "O -2.19 0.23 -1.24", "O 2.57 2.84 -1.41", "O -0.65 -2.03 2.22", "O -3.09 -2.48 1.28", "O -2.64 0.28 1.49", "O -2.62 -2.42 -1.46", "O 2.72 0.17 1.54"]}, "Bader_charges_and_volumes_in_HSE06": "Ti +2.09 e and 8.4 Å³; Y +2.25 e and 11.6 Å³", "elastic_dipole_eV": {"HSE06": [11.5, 4.4, 1.6, 0.0, 0.6, -2.9], "DD-r²SCAN": [12.8, 4.3, 4.1, 0.3, 0.4, -2.8], "r²SCAN": [11.4, 3.3, 3.4, 0.2, 0.2, -2.9]}, "relaxation_volume_Å3": {"HSE06": 4.6, "DD-r²SCAN": 6.7, "r²SCAN": 6.2}, "relaxation_volume_with_the_Fermi_level_at_the_conduction_band_Å3": {"HSE06": 5.8, "DD-r²SCAN": 6.1, "r²SCAN": 6.0}, "slopes_of_the_formation_energy": {"meV_per_%_of_biaxial_strain": {"(0 0 1)": {"HSE06": -142, "DD-r²SCAN": -127, "r²SCAN": -112}}, "meV_per_%_of_strain_under_uniaxial_stress": {"[1 0 0]": {"HSE06": -93, "DD-r²SCAN": -105, "r²SCAN": -97}}}}], "levels": [{"transition": "(-1/-2)", "above_the_valence_band_eV": {"HSE06": 4.06, "DD-r²SCAN": 4.38, "r²SCAN": 3.61}, "growth_of_its_distance_from_the_valence_band_meV_per_GPa": {"HSE06": 16, "DD-r²SCAN": 21, "r²SCAN": 21}, "growth_of_its_distance_from_the_conduction_band_meV_per_GPa": {"HSE06": -19, "DD-r²SCAN": -19, "r²SCAN": -20}}], "agreement_of_the_methods": "Each of the defect's volumes and slopes has 3 methods. Of the 10 that aren't close to zero, they agree on every sign, and their range is a median 20% of the largest size. They agree on the order of the charges' volumes.", "series_in_HSE06": {"hydrostatic_pressure": {"volume_change_%": [-1.5, 0.0, 1.5], "pressure_GPa": [2.91, 0.0, -3.05], "band_gap_eV": [5.294, 5.296, 5.311], "charge_-1": {"change_in_formation_energy_meV": [45, 0, -39], "mean_distance_from_Ti_to_its_3_nearest_O_Å": [1.904, 1.898, 1.897], "mean_distance_from_Y_to_its_7_nearest_O_Å": [2.258, 2.271, 2.285]}, "charge_-2": {"change_in_formation_energy_meV": [108, 0, -78], "mean_distance_from_Ti_to_its_4_nearest_O_Å": [2.053, 2.055, 2.059], "mean_distance_from_Y_to_its_7_nearest_O_Å": [2.259, 2.27, 2.282]}, "(-1/-2)_above_the_valence_band_eV": [4.124, 4.061, 4.022]}, "biaxial_strain_on_(0 0 1)": {"strain_%": [-2.0, -1.0, 0.0, 1.0, 2.0], "stress_GPa": [-8.19, -4.09, 0.0, 3.97, 7.74], "volume_change_per_unit_strain": 1.05, "band_gap_eV": [5.553, 5.396, 5.296, 5.226, 5.17], "rise_of_the_valence_top_beyond_its_mean_slope_meV": [-42, -12, 0, -10, -36], "charge_-1": {"change_in_formation_energy_meV": [43, 22, 0, -20, -42], "mean_distance_from_Ti_to_its_3_nearest_O_Å": [1.895, 1.896, 1.898, 1.9, 1.902], "mean_distance_from_Y_to_its_7_nearest_O_Å": [2.258, 2.264, 2.271, 2.278, 2.285]}, "charge_-2": {"change_in_formation_energy_meV": [332, 157, 0, -131, -242], "mean_distance_from_Ti_to_its_4_nearest_O_Å": [2.033, 2.045, 2.055, 2.065, 2.074], "mean_distance_from_Y_to_its_7_nearest_O_Å": [2.256, 2.262, 2.27, 2.278, 2.286]}, "(-1/-2)_above_the_valence_band_eV": [4.35, 4.197, 4.061, 3.951, 3.862]}, "uniaxial_stress_along_[1 0 0]": {"strain_%": [-1.0, 0.0, 1.0], "stress_GPa": [-2.3, 0.0, 2.43], "volume_change_per_unit_strain": 0.47, "band_gap_eV": [5.296, 5.296, 5.285], "charge_-1": {"change_in_formation_energy_meV": [43, 0, -42], "mean_distance_from_Ti_to_its_3_nearest_O_Å": [1.901, 1.898, 1.895], "mean_distance_from_Y_to_its_7_nearest_O_Å": [2.268, 2.271, 2.275]}, "charge_-2": {"change_in_formation_energy_meV": [95, 0, -94], "mean_distance_from_Ti_to_its_4_nearest_O_Å": [2.053, 2.055, 2.059], "mean_distance_from_Y_to_its_7_nearest_O_Å": [2.267, 2.27, 2.272]}, "(-1/-2)_above_the_valence_band_eV": [4.113, 4.061, 4.01]}}, "run_times": ["HSE06 relaxation and search for lower states of the perfect supercell, in the DFT code (144 atoms): 37 s on one H200.", "HSE06 relaxation and search for lower states, in the DFT code, 2 runs (144 atoms): 44 to 56 s each on one H100.", "HSE06 relaxations and searches for lower states under strain of the perfect supercell, in the DFT code, 2 runs (144 atoms): 54 to 107 s each on one H100.", "HSE06 relaxations and searches for lower states under strain of the perfect supercell, in the DFT code (144 atoms): 51 s on one H200.", "HSE06 relaxations and searches for lower states under strain, in the DFT code, 2 runs (144 atoms): 238 to 380 s each on one H100.", "DD-r²SCAN relaxation and search for lower states of the perfect supercell, in the DFT code (144 atoms): 49 s on one H200.", "DD-r²SCAN relaxation and search for lower states, in the DFT code, 2 runs (144 atoms): 44 to 65 s each on one H100.", "r²SCAN relaxation and search for lower states of the perfect supercell, in the DFT code (144 atoms): 147 s on 8 vCPUs (AMD EPYC).", "r²SCAN relaxation and search for lower states, in the DFT code, 2 runs (144 atoms): 231 to 518 s each on 8 vCPUs (AMD EPYC 9755)."]}